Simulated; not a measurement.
{"property": "nucleation of a metal on a surface: a small cluster, flat against heaped", "metal": "Ag", "atoms": 6, "substrate": "hydroxylated monoclinic HfO₂(-111), with 2.3 terminal OH and 2.3 bridging OH per nm²", "series": ["Ag clusters on hydroxylated monoclinic HfO₂(-111), with 2.3 terminal OH and 2.3 bridging OH per nm², by the number of atoms", "Clusters of 6 atoms on hydroxylated monoclinic HfO₂(-111), with 2.3 terminal OH and 2.3 bridging OH per nm², by the metal", "Clusters of 6 Ag atoms, by the substrate"], "slab": "The slab was cut from the bulk crystal, with 3 trilayers, of which the lowest is held. Water was split on it, at places that were sought with the learned potential PET-MAD and ranked in r²SCAN+rVV10. Its back has the same ending, which is held too. Its cell has 126 atoms. A terminal OH can lean over to bridge two Hf at almost no change of energy, so an adsorbate can move it. On the like face of ZrO₂ every OH is bridging.", "method": "Plane-wave PAW DFT, with a dipole correction, a 2×2 k-mesh and 0.03 eV of Gaussian smearing, from which the energies are extrapolated to none. r²SCAN+rVV10 (cutoff 570 eV) chose the structures. PBEsol (510 eV) and rev-vdW-DF2 (510 eV) relaxed those again wherever they give a value, with no wider search. All are on r²SCAN+rVV10's lattice. HSE06+D3(BJ) (510 eV) gives single points on r²SCAN+rVV10's structures. In the DFT code each final energy had a search for lower electronic states with collinear spins, which doesn't try every magnetic order. There is no spin–orbit, zero-point or thermal term, and no vibrations were calculated. The free atom is in each method's lowest state, which needn't be the real atom's.", "search": "The learned potentials PET-MAD-S v1.6.0 and PET-OMat-S v1.0.0 (with D3) and a third one relaxed 490 random, grown and altered starts, and any that split or came within 4.3 Å of its periodic image was dropped. r²SCAN+rVV10 at 450 eV on a 1×1 k-mesh shifted off Γ began to relax 22 of their low structures, and went on with 5, of which 3 had the full settings. A potential also chose some of the relaxations' steps, but every structure here ends on DFT's own forces (at most 0.06 eV/Å, or 0.08 in the other relaxed methods).", "definitions": "A cluster is heaped if an atom sits on top of others, or stands over 1.2 Å above one and clearly further from the slab, so an upright one counts. Any other is called flat, and can be tilted, puckered or even three-dimensional. Either may be a saddle. One under which a bond of the slab has parted counts apart, as reacted. Reactions, alloying and defects weren't searched for. But for their difference, the energies are of the lower of flat and heaped, and a positive binding is a gain.", "known_errors": "This method missed our own marks against measurements. In r²SCAN+rVV10, dimers' binding on metals had a median error of 47% (0.09 eV; always guessing the measured median gives 34%), too strong in 6 of 14, with the right sign in 10 of 11 changes over 0.1 eV. Lone atoms' binding, nearly all on metals, had a median error of 26% (0.53 eV; always guessing the measured median gives 15%), too strong in 21 of 26, with the right sign in 48 of 62 changes over 0.1 eV. Whether the flat cluster of six is the lower gave the observed wetting in 50 of 59 pairs, and wrongly said 'wets' in 9 and 'does not wet' in 0, while guessing that metals alone are wetted gets 50. No nitride, silica or passivated face was among these. A search of twice the effort from another seed, on 25 random pairs of this sort, ended over 0.1 eV lower for 8 of 129 structures and as much higher for 1 (by at most 1.2 eV, or 11% of that one's binding against free atoms). It found 6 forms that the first hadn't, and missed 3. With a denser mesh (and a metal one layer thicker) or a wider sheet, the binding per atom of 12 clusters of four against free atoms moved by at most 0.09 eV (2%). Heaped less flat moved by at most 0.11 eV (10% of its mean size), but for one case whose new search missed the lowest heap, by 2.0 eV.", "energies_eV": {"heaped less flat, for the whole cluster (positive if flat is lower)": {"r²SCAN+rVV10": -0.3, "PBEsol": -0.39, "rev-vdW-DF2": -0.35, "HSE06+D3(BJ)": -0.24}, "binding per atom, against lone adatoms": {"r²SCAN+rVV10": 1.18, "PBEsol": 1.31, "rev-vdW-DF2": 1.16, "HSE06+D3(BJ)": 1.14}, "binding of the last atom, against a lone adatom": {"r²SCAN+rVV10": 1.69, "PBEsol": 1.94, "rev-vdW-DF2": 1.77}, "energy per atom over the bulk metal": {"r²SCAN+rVV10": 1.12, "PBEsol": 1.13, "rev-vdW-DF2": 0.99}, "binding per atom, against free atoms": {"r²SCAN+rVV10": 2.05, "PBEsol": 1.96, "rev-vdW-DF2": 1.78, "HSE06+D3(BJ)": 1.87}, "binding against two clusters, of 4 and 2 atoms": {"r²SCAN+rVV10": 0.96, "PBEsol": 1.13, "rev-vdW-DF2": 1.04, "HSE06+D3(BJ)": 0.97}, "binding against two clusters, of 3 and 3 atoms": {"r²SCAN+rVV10": 1.78, "PBEsol": 2.11, "rev-vdW-DF2": 1.92}}, "agreement_on_the_sign": {"heaped less flat, for the whole cluster (positive if flat is lower)": "all 4 methods agree", "binding per atom, against lone adatoms": "all 4 methods agree"}, "structures_in_r²SCAN+rVV10": {"surface_cell_ang": [[11.87, 0.0], [-4.94, 11.03]], "flat": {"shape": "planar", "raised_atoms": 0, "distances_between_neighbours_ang": [2.59, 2.62, 2.65, 2.65, 2.67, 2.79, 2.82], "each_atom's_nearest_in_the_slab_ang": ["O 2.26", "O 2.71", "O 2.26", "O 2.63, H 2.74, O 2.83, H 2.98", "H 2.48, H 2.65", "O 2.38, H 2.48"], "heights_over_the_clean_slab's_highest_atom_but_H_ang": [0.99, 1.34, 0.96, 1.16, 1.19, 0.84], "largest_move_of_a_slab_atom_but_H_ang": 0.38, "bader_charge_e": 0.17, "atoms'_Hirshfeld_moments_muB": [0.0, 0.0, 0.0, 0.0, 0.0, 0.0], "moment_of_the_cell_muB": 0.0, "highest_filled_and_lowest_empty_level_on_the_mesh_from_the_vacuum_eV": [-4.78, -3.06], "binding_within_the_cluster_lifted_off_and_frozen_eV": 7.64, "binding_of_that_frozen_cluster_to_the_slab_eV": 4.37, "distance_to_its_periodic_image_ang": 5.3, "atoms_from_its_middle_ang": ["Ag -0.28 3.69 -0.09", "Ag -0.10 0.93 0.26", "Ag 2.00 2.49 -0.12", "Ag 0.30 -1.86 0.08", "Ag 0.15 -4.53 0.11", "Ag -2.07 -0.72 -0.24"], "nearest_slab_atoms_ang": ["O 3.57 1.12 -1.00", "O -1.96 4.93 -0.98", "O -2.79 -2.82 -1.09", "H 2.21 -5.76 -0.50", "H -1.99 -3.16 -0.65", "O 2.19 -1.38 -1.69", "O -0.63 1.29 -2.36", "O 0.19 4.89 -2.50", "O -0.47 -2.51 -2.56", "H 4.44 1.05 -0.58", "O 2.66 3.39 -2.85", "H -2.92 2.97 -1.25", "O -3.62 -0.31 -2.75", "H 2.69 -0.66 -1.25", "Hf -0.04 -4.54 -2.90", "Hf 0.44 -0.55 -2.71", "Hf 0.63 2.85 -2.94", "Hf -2.53 -2.15 -3.06", "O 1.76 1.01 -2.95", "O -1.30 -6.15 -2.25"]}, "heaped": {"shape": "three-dimensional", "raised_atoms": 1, "distances_between_neighbours_ang": [2.65, 2.67, 2.67, 2.68, 2.68, 2.69, 2.72, 2.73, 2.9], "each_atom's_nearest_in_the_slab_ang": ["O 2.35, O 2.55", "H 2.35", "H 2.81, O 3.03", "O 2.31", "O 2.35, H 2.47", "O 2.85, H 2.88, Hf 2.94, H 3.22"], "heights_over_the_clean_slab's_highest_atom_but_H_ang": [0.89, 2.5, 1.71, 1.01, 1.19, 1.33], "largest_move_of_a_slab_atom_but_H_ang": 1.09, "bader_charge_e": 0.12, "atoms'_Hirshfeld_moments_muB": [0.0, 0.0, 0.0, 0.0, 0.0, 0.0], "moment_of_the_cell_muB": 0.0, "highest_filled_and_lowest_empty_level_on_the_mesh_from_the_vacuum_eV": [-4.48, -2.68], "binding_within_the_cluster_lifted_off_and_frozen_eV": 9.0, "binding_of_that_frozen_cluster_to_the_slab_eV": 3.31, "distance_to_its_periodic_image_ang": 6.9, "atoms_from_its_middle_ang": ["Ag 0.73 2.73 -0.55", "Ag -2.69 0.11 1.06", "Ag -0.15 0.36 0.28", "Ag 2.42 0.65 -0.43", "Ag -1.51 -1.89 -0.25", "Ag 1.21 -1.97 -0.11"], "nearest_slab_atoms_ang": ["O 4.40 -0.09 -1.35", "O -0.75 4.37 -1.35", "H -2.51 0.62 -1.22", "O -1.82 -3.92 -1.39", "H -0.94 -4.16 -1.05", "O 1.17 3.65 -2.89", "O 3.17 -2.63 -2.08", "H 3.67 -1.93 -1.62", "H 5.22 -0.09 -0.84", "Hf 1.38 -1.80 -3.04", "H -1.48 4.70 -0.82", "O 2.68 -0.22 -3.32", "O 0.29 0.03 -2.71", "Hf 1.54 1.60 -3.30", "O -2.70 -1.52 -3.18", "O -2.54 1.05 -2.10", "O 0.46 -3.77 -2.82", "O 3.58 2.18 -3.23"]}}, "states_in_HSE06+D3(BJ)": {"flat": {"moment_of_the_cell_muB": 0.0, "highest_filled_and_lowest_empty_level_on_the_mesh_from_the_vacuum_eV": [-4.81, -2.69]}, "heaped": {"moment_of_the_cell_muB": 0.0, "highest_filled_and_lowest_empty_level_on_the_mesh_from_the_vacuum_eV": [-4.52, -2.38]}, "clean slab": {"band_edges_from_the_vacuum_on_a_2x2_mesh_through_Gamma_eV": [-7.74, -1.76]}, "D3's_part_of_heaped_less_flat_which_can_jump_with_coordination_eV": 0.25}, "lone_adatom": {"binding_against_the_free_atom_eV": {"r²SCAN+rVV10": 0.87, "PBEsol": 0.65, "rev-vdW-DF2": 0.62, "HSE06+D3(BJ)": 0.73}, "in_r²SCAN+rVV10": {"each_atom's_nearest_in_the_slab_ang": ["O 2.34"], "heights_over_the_clean_slab's_highest_atom_but_H_ang": [0.89], "largest_move_of_a_slab_atom_but_H_ang": 0.14, "bader_charge_e": 0.05, "atoms'_Hirshfeld_moments_muB": [0.7], "moment_of_the_cell_muB": 1.0, "highest_filled_and_lowest_empty_level_on_the_mesh_from_the_vacuum_eV": [-4.43, -3.23]}}, "free_atom's_unpaired_electrons": {"r²SCAN+rVV10": 1.0, "PBEsol": 1.0, "rev-vdW-DF2": 1.0, "HSE06+D3(BJ)": 1.0}, "bulk_metal_cohesive_energy_eV": {"r²SCAN+rVV10": 3.17, "PBEsol": 3.09, "rev-vdW-DF2": 2.77}, "clean_slab_in_r²SCAN+rVV10": {"band_edges_from_the_vacuum_on_a_2x2_mesh_through_Gamma_eV": [-7.01, -2.15]}, "other_runs": "Those of the lone adatom, the clean slab and the other references are in this pair's record of two atoms, and each smaller cluster's in its own.", "run_times": ["relaxations with a learned potential, and not DFT, 5 runs (132 atoms): 2 to 33 s each on one shared H100.", "search for a cluster's structures on the learned potential PET-MAD-S v1.6.0 (132 atoms): 1,185 s on 8 vCPUs (AMD EPYC).", "search for a cluster's structures on the learned potential PET-OMat-S v1.0.0 (132 atoms): 744 s on 8 vCPUs (AMD EPYC).", "r²SCAN+rVV10 points of a first look at a cluster, in the DFT code, 9 runs (132 atoms): 185 to 731 s each on 8 vCPUs (AMD EPYC, Intel Xeon).", "r²SCAN+rVV10 points of a first look at a cluster (first steps chosen on PET-MAD-S v1.6.0, corrected to them), in the DFT code, 6 runs (132 atoms): 426 to 1,210 s each on 8 vCPUs (AMD EPYC, Intel Xeon).", "r²SCAN+rVV10 points of a first look at a cluster (first steps chosen on PET-OMat-S v1.0.0, corrected to them), in the DFT code, 7 runs (132 atoms): 228 to 594 s each on 8 vCPUs (AMD EPYC, Intel Xeon).", "r²SCAN+rVV10 points that relax a cluster (first steps chosen on PET-OMat-S v1.0.0, corrected to them), in the DFT code (132 atoms): 410 s on 8 vCPUs (Intel Xeon).", "r²SCAN+rVV10 points that relax a cluster, in the DFT code, 2 runs (132 atoms): 69 to 131 s each on 8 vCPUs (AMD EPYC).", "r²SCAN+rVV10 points that relax a cluster (first steps chosen on PET-MAD-S v1.6.0, corrected to them), in the DFT code, 2 runs (132 atoms): 80 to 160 s each on 8 vCPUs (AMD EPYC).", "r²SCAN+rVV10 points that relax a cluster, with the search for lower states (first steps chosen on PET-OMat-S v1.0.0, corrected to them), in the DFT code (132 atoms): 1,170 s on 16 vCPUs (AMD EPYC).", "r²SCAN+rVV10 points that relax a cluster, with the search for lower states, in the DFT code (132 atoms): 619 s on 16 vCPUs (AMD EPYC).", "r²SCAN+rVV10 points that relax a cluster, with the search for lower states (first steps chosen on PET-MAD-S v1.6.0, corrected to them), in the DFT code (132 atoms): 537 s on 16 vCPUs (AMD EPYC).", "PBEsol points that relax a cluster, with the search for lower states (first steps chosen on PET-OMat-S v1.0.0, corrected to them), in the DFT code (132 atoms): 531 s on 16 vCPUs (Intel Xeon).", "rev-vdW-DF2 points that relax a cluster, with the search for lower states (first steps chosen on PET-OMat-S v1.0.0, corrected to them), in the DFT code (132 atoms): 295 s on 16 vCPUs (AMD EPYC).", "HSE06+D3(BJ) single point, with no result as it ran out of memory, 2 runs: 1,963 to 2,324 s each on 32 vCPUs (AMD EPYC).", "HSE06+D3(BJ) single point of a cluster on its slab, with the search for lower states, in the DFT code, 2 runs (132 atoms): 107 to 115 s each on one H100.", "r²SCAN+rVV10 single points of a cluster lifted off its slab, with the search for lower states, in the DFT code, 2 runs (6 atoms): 101 to 217 s each on 8 vCPUs (AMD EPYC 9755, Intel Xeon).", "PBEsol points that relax a cluster, with the search for lower states (first steps chosen on PET-MAD-S v1.6.0, corrected to them), in the DFT code (132 atoms): 232 s on 16 vCPUs (AMD EPYC).", "rev-vdW-DF2 points that relax a cluster, with the search for lower states (first steps chosen on PET-MAD-S v1.6.0, corrected to them), in the DFT code (132 atoms): 304 s on 16 vCPUs (AMD EPYC)."]}